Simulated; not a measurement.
{"material": "P6₃/mmc BaAgP(0001) on Fm-3m CaF₂(111)", "family": "junctions of semiconductors and insulators", "design": {"substrate": "CaF2", "film": "BaAgP", "fit": 1}, "method": "One abrupt interface between two stoichiometric slabs in vacuum, at 0 K, with the film strained to the substrate. Indices are on the axes of each space group's standard setting. Each crystal was relaxed beforehand in r²SCAN+rVV10 in VASP. The learned potential PET-MAD ranked its faces and endings, and with D3 chose the arrangement, and but for magnetic metals and some other magnets set the film's thinning and inner displacements and each slab's far face, which DFT holds as they are. r²SCAN+rVV10 in our DFT code (PAW, 480 eV, dipole correction) relaxed up to 6 Å on each side of the interface, and the same atoms of each slab alone, for up to three pairs of endings. The values are those of the pair with the highest work of separation less the cost of its two cuts, which is the potential's less what the bare slabs gain in DFT. Band edges are those of the unstrained bulk crystals in HSE06, plus any spin–orbit shift from r²SCAN in VASP, lined up by the atoms' potentials in each slab's middle, and followed to the interface along any field there.", "check_against_measurements": {"summary": "The valence offsets were compared with published measurements on 103 pairs, whatever face was measured, and the conduction offsets on 40, many of them derived from measured gaps. They were 0.91 and 0.93 eV off (root mean square). Half of the valence offsets were within 0.38 eV, but 19 missed by over 1 eV, and the worst by 3.9 eV. Sorted afterwards, those with a face that is said to be made neutral by a partly filled plane, or with a warning of a field, did no better than predicting no change, and those with a gap of over 6 eV were about 1.2 eV off. The work and the dipole are unchecked. About a fifth of the library was added after this comparison: most of its magnets, ordered alloys and semimetals, every crystal of over 24 atoms, and those with Pr, Nd or a noble gas.", "properties": {"valence offset": {"bar": "missed, with a mean error in a change of 0.92 eV, against a bar of 0.35 and 1.76 for predicting no change", "least_change_taken_as_resolved": "0.95 eV"}, "conduction offset": {"bar": "missed, with a mean error in a change of 0.70 eV, against a bar of 0.35 and 1.42 for predicting no change", "least_change_taken_as_resolved": "0.95 eV"}}}, "known_limit": "Our DFT code often warns that a k-mesh, which is shifted off Γ, lacks the crystal's symmetry. For 107 bulk crystals with that warning, the HSE06 gaps were within 0.1 eV of VASP's. Its effect on the slabs is untested.", "warnings": ["Nothing tests how far the two crystals would react in time, or whether this interface could be grown. Other faces, endings or oxygen contents can give very different values."], "caution": "Some of these results are doubtful; see the notes after them.", "substrate": {"formula": "CaF2", "space_group": "Fm-3m", "lattice_lengths_A": [5.427, 5.427, 5.427], "face": "(111)", "cells_in_the_ending": 1, "outer_planes_before_relaxing": "F, Ca at 0.8 Å, F at 1.6 Å", "on_the_relaxed_bare_face": "each element's outermost atom lies at a depth of 0.0 Å for F and 0.8 Å for Ca", "hse06_gap_eV": 9.49, "r2scan_rvv10_gap_without_spin_orbit_coupling_eV": 7.94, "spin_orbit_coupling_included": false, "bare_ionisation_energy_eV": 9.65, "bare_electron_affinity_eV": 0.16}, "film": {"formula": "BaAgP", "space_group": "P6_3/mmc", "lattice_lengths_A": [4.484, 4.484, 8.865], "face": "(0001)", "cells_in_the_ending": 2, "outer_planes_before_relaxing": "Ba, Ag₂P₂ at 2.2 Å", "on_the_relaxed_bare_face": "each element's outermost atom lies at a depth of 0.0 Å for Ba, 1.7 Å for Ag and 1.7 Å for P", "note": "The lattice lengths are the unstrained crystal's, and the bare levels the strained film's.", "hse06_gap_eV": 0.73, "r2scan_rvv10_gap_without_spin_orbit_coupling_eV": 0.39, "spin_orbit_coupling_included": true, "bare_ionisation_energy_eV": 1.63, "bare_electron_affinity_eV": 0.9}, "fit": "6 cells of BaAgP(0001) on 8 of CaF₂(111), with [1-100] along [10-1], in 102.0 Å² and 234 atoms; the film is strained by −1.2% and −1.2% in the plane and +1.1% along its normal", "values": {"valence_offset_eV": 8.72, "conduction_offset_eV": -0.04, "work_of_separation_J_per_m2": 0.24, "shortest_distance_across_A": 2.82, "interface_dipole_eV": 0.7, "alignment": "between types I and II, as the two conduction edges are nearly level"}, "standard_errors": {}, "definitions": {"valence_offset_eV": "The film's valence edge less the substrate's.", "conduction_offset_eV": "The film's conduction edge less the substrate's.", "work_of_separation_J_per_m2": "The energy to part the interface into two relaxed slabs, with the film still strained.", "shortest_distance_across_A": "The shortest distance between an atom of the substrate and one of the film.", "interface_dipole_eV": "How far joining raises the film's levels against the substrate's, from where a common vacuum level puts them."}, "search": ["the learned potential PET-MAD, with D3's dispersion, relaxed 32 placings, and has a work of separation of 0.74 J/m² for this one", "CaF₂ ends, before relaxing and in one cell of its face, in F, Ca at 0.8 Å, F at 1.6 Å", "BaAgP(0001) is made neutral by a partly filled outer plane, and ends, before relaxing and in 2 cells of its face, in Ba, Ag₂P₂ at 2.2 Å"], "other_endings": [], "bonding": "shortest distance across 2.82 Å (Ba–F, the film's atom first); contacts within 1.17 times their covalent radii and 0.7 Å of both atoms' shortest: Ba–F 2.9 per nm² at 2.82–2.87 Å", "structure": {"cell_A": [[7.675, 0.0, 0.0], [0.0, 13.293, 0.0], [0.0, 0.0, 56.0]], "symbols": "F Ca F F Ca F F Ca F F Ca F F Ca F F Ca F F Ca F F Ca F F Ca F F Ca F F Ca F F Ca F F Ca F F Ca F F Ca F F Ca F F Ca F F Ca F F Ca F F Ca F F Ca F F Ca F F Ca F F Ca F F Ca F F Ca F F Ca F F Ca F F Ca F F Ca F F Ca F F Ca F F Ca F F Ca F F Ca F F Ca F F Ca F F Ca F F Ca F F Ca F F Ca F F Ca F F Ca F F Ca F F Ca F F Ca F F Ca F F Ca F Ba Ag P Ag P Ba Ba Ag P Ag P Ba Ba Ag P Ag P Ba Ba Ag P Ag P Ba Ba Ag P Ag P Ba Ba Ag P Ag P Ba Ba Ag P Ag P Ba Ba Ag P Ag P Ba Ba Ag P Ag P Ba Ba Ag P Ag P Ba Ba Ag P Ag P Ba Ba Ag P Ag P Ba Ba Ag P Ag P Ba Ba Ag P Ag P Ba Ba Ag P Ag P Ba", "substrate_atoms": 144, "positions_from_the_learned_potential_A": [[0.0, 0.0, 7.21], [1.92, 1.11, 8.02], [0.0, 2.22, 8.81], [1.92, 1.11, 10.35], [7.67, 2.21, 11.14], [0.0, 13.29, 11.92], [0.0, 2.22, 13.5], [0.0, 0.0, 14.28], [1.92, 1.11, 15.06], [0.0, 0.0, 16.63], [1.92, 1.11, 17.41], [0.0, 2.22, 18.2], [1.94, 1.1, 19.84], [0.01, 2.2, 20.5], [7.66, 13.27, 21.44], [0.09, 2.18, 22.98], [0.05, 13.27, 23.73], [2.02, 1.08, 24.77], [3.84, 0.0, 7.21], [5.76, 1.11, 8.02], [3.84, 2.22, 8.81], [5.76, 1.11, 10.35], [3.83, 2.21, 11.14], [3.84, 13.29, 11.92], [3.84, 2.22, 13.5], [3.84, -0.0, 14.28], [5.76, 1.11, 15.06], [3.84, -0.0, 16.63], [5.76, 1.11, 17.41], [3.84, 2.22, 18.2], [5.77, 1.1, 19.81], [3.87, 2.22, 20.5], [3.92, 0.04, 21.43], [3.85, 2.33, 23.07], [3.92, 0.03, 23.67], [5.79, 1.12, 24.58], [1.92, 3.33, 7.21], [3.84, 4.43, 8.02], [1.92, 5.54, 8.81], [3.84, 4.43, 10.35], [1.92, 5.54, 11.14], [1.92, 3.32, 11.92], [1.92, 5.54, 13.5], [1.92, 3.32, 14.28], [3.84, 4.43, 15.06], [1.92, 3.32, 16.63], [3.84, 4.43, 17.41], [1.92, 5.54, 18.2], [3.85, 4.43, 19.83], [1.9, 5.55, 20.48], [1.93, 3.33, 21.35], [1.89, 5.6, 22.88], [1.9, 3.43, 23.58], [3.37, 4.62, 25.01], [0.0, 6.65, 7.21], [1.92, 7.75, 8.02], [0.0, 8.86, 8.81], [1.92, 7.75, 10.35], [7.67, 8.86, 11.14], [0.0, 6.64, 11.92], [0.0, 8.86, 13.5], [0.0, 6.65, 14.28], [1.92, 7.75, 15.06], [0.0, 6.65, 16.63], [1.92, 7.75, 17.41], [0.0, 8.86, 18.2], [1.89, 7.75, 19.83], [7.64, 8.87, 20.49], [7.59, 6.66, 21.43], [7.65, 8.91, 23.04], [7.58, 6.64, 23.68], [1.92, 7.71, 24.66], [5.76, 3.33, 7.21], [0.0, 4.43, 8.02], [5.76, 5.54, 8.81], [0.0, 4.43, 10.35], [5.75, 5.54, 11.14], [5.76, 3.32, 11.92], [5.76, 5.54, 13.5], [5.76, 3.32, 14.28], [0.0, 4.43, 15.06], [5.76, 3.32, 16.63], [0.0, 4.43, 17.41], [5.76, 5.54, 18.2], [7.67, 4.44, 19.83], [5.75, 5.53, 20.49], [5.8, 3.29, 21.42], [5.65, 5.44, 23.05], [5.88, 3.24, 23.69], [0.05, 4.44, 24.56], [3.84, 6.65, 7.21], [5.76, 7.75, 8.02], [3.84, 8.86, 8.81], [5.76, 7.75, 10.35], [3.83, 8.86, 11.14], [3.84, 6.64, 11.92], [3.84, 8.86, 13.5], [3.84, 6.65, 14.28], [5.76, 7.75, 15.06], [3.84, 6.65, 16.63], [5.76, 7.75, 17.41], [3.84, 8.86, 18.2], [5.75, 7.76, 19.81], [3.83, 8.87, 20.48], [3.85, 6.65, 21.37], [3.79, 8.87, 22.95], [3.81, 6.64, 23.61], [5.66, 7.73, 24.56], [1.92, 9.97, 7.21], [3.84, 11.08, 8.02], [1.92, 12.19, 8.81], [3.84, 11.08, 10.35], [1.92, 12.18, 11.14], [1.92, 9.97, 11.92], [1.92, 12.19, 13.5], [1.92, 9.97, 14.28], [3.84, 11.08, 15.06], [1.92, 9.97, 16.63], [3.84, 11.08, 17.41], [1.92, 12.19, 18.2], [3.84, 11.1, 19.84], [1.92, 12.2, 20.51], [1.89, 9.97, 21.35], [1.98, 12.23, 22.92], [1.91, 9.99, 23.57], [3.74, 11.06, 24.69], [5.76, 9.97, 7.21], [0.0, 11.08, 8.02], [5.76, 12.19, 8.81], [0.0, 11.08, 10.35], [5.75, 12.18, 11.14], [5.76, 9.97, 11.92], [5.76, 12.19, 13.5], [5.76, 9.97, 14.28], [0.0, 11.08, 15.06], [5.76, 9.97, 16.63], [0.0, 11.08, 17.41], [5.76, 12.19, 18.2], [7.67, 11.08, 19.83], [5.77, 12.18, 20.51], [5.74, 9.96, 21.43], [5.82, 12.1, 23.11], [5.69, 9.9, 23.72], [0.38, 11.18, 24.83], [6.3, 0.17, 48.79], [7.6, 2.38, 46.86], [4.93, 2.38, 47.08], [3.5, 0.16, 47.12], [1.05, 0.17, 46.7], [6.16, 0.17, 44.68], [2.42, 2.38, 44.7], [4.93, 2.39, 42.45], [7.49, 2.39, 42.45], [1.09, 0.17, 42.45], [3.65, 0.17, 42.45], [6.21, 0.17, 40.21], [2.37, 2.39, 40.21], [7.49, 2.39, 37.97], [4.93, 2.39, 37.97], [3.65, 0.17, 37.97], [1.09, 0.17, 37.97], [6.21, 0.17, 35.73], [2.37, 2.39, 35.73], [4.93, 2.39, 33.49], [7.49, 2.39, 33.49], [1.09, 0.17, 33.49], [3.65, 0.17, 33.49], [6.24, 0.17, 31.19], [2.33, 2.37, 31.22], [7.39, 2.37, 28.85], [4.91, 2.37, 29.2], [3.74, 0.16, 29.01], [1.1, 0.18, 28.95], [2.49, 2.43, 27.08], [6.3, 4.6, 48.79], [7.6, 6.81, 46.86], [4.93, 6.81, 47.08], [3.5, 4.59, 47.12], [1.05, 4.6, 46.7], [6.16, 4.6, 44.68], [2.42, 6.81, 44.7], [4.93, 6.82, 42.45], [7.49, 6.82, 42.45], [1.09, 4.6, 42.45], [3.65, 4.6, 42.45], [6.21, 4.6, 40.21], [2.37, 6.82, 40.21], [7.49, 6.82, 37.97], [4.93, 6.82, 37.97], [3.65, 4.6, 37.97], [1.09, 4.6, 37.97], [6.21, 4.6, 35.73], [2.37, 6.82, 35.73], [4.93, 6.82, 33.49], [7.49, 6.82, 33.49], [1.09, 4.6, 33.49], [3.65, 4.6, 33.49], [6.27, 4.6, 31.19], [2.34, 6.83, 31.22], [7.38, 6.81, 28.85], [4.9, 6.82, 29.22], [3.79, 4.6, 29.12], [1.11, 4.59, 29.0], [2.46, 6.72, 27.08], [6.3, 9.03, 48.79], [7.6, 11.25, 46.86], [4.93, 11.24, 47.08], [3.5, 9.02, 47.12], [1.05, 9.03, 46.7], [6.16, 9.03, 44.68], [2.42, 11.25, 44.7], [4.93, 11.25, 42.45], [7.49, 11.25, 42.45], [1.09, 9.03, 42.45], [3.65, 9.03, 42.45], [6.21, 9.03, 40.21], [2.37, 11.25, 40.21], [7.49, 11.25, 37.97], [4.93, 11.25, 37.97], [3.65, 9.03, 37.97], [1.09, 9.03, 37.97], [6.21, 9.03, 35.73], [2.37, 11.25, 35.73], [4.93, 11.25, 33.49], [7.49, 11.25, 33.49], [1.09, 9.03, 33.49], [3.65, 9.03, 33.49], [6.24, 9.03, 31.18], [2.32, 11.25, 31.19], [7.33, 11.23, 28.86], [4.87, 11.24, 29.21], [3.73, 9.03, 28.99], [1.1, 9.02, 28.91], [2.29, 11.27, 27.0]], "relaxed_positions_A": [[0.0, 0.0, 7.21], [1.92, 1.11, 8.02], [0.0, 2.22, 8.81], [1.92, 1.11, 10.35], [7.67, 2.21, 11.14], [0.0, 13.29, 11.92], [0.0, 2.22, 13.5], [0.0, 0.0, 14.28], [1.92, 1.11, 15.06], [0.0, 0.0, 16.63], [1.92, 1.11, 17.41], [0.0, 2.22, 18.2], [1.92, 1.1, 19.77], [-0.01, 2.2, 20.55], [7.66, 13.28, 21.37], [0.03, 2.19, 22.89], [-0.01, 13.3, 23.76], [1.98, 1.17, 24.54], [3.84, 0.0, 7.21], [5.76, 1.11, 8.02], [3.84, 2.22, 8.81], [5.76, 1.11, 10.35], [3.83, 2.21, 11.14], [3.84, 13.29, 11.92], [3.84, 2.22, 13.5], [3.84, 0.0, 14.28], [5.76, 1.11, 15.06], [3.84, 0.0, 16.63], [5.76, 1.11, 17.41], [3.84, 2.22, 18.2], [5.76, 1.1, 19.76], [3.85, 2.22, 20.54], [3.86, 0.01, 21.34], [3.82, 2.25, 22.87], [3.86, 0.02, 23.65], [5.73, 1.12, 24.4], [1.92, 3.33, 7.21], [3.84, 4.43, 8.02], [1.92, 5.54, 8.81], [3.84, 4.43, 10.35], [1.92, 5.54, 11.14], [1.92, 3.32, 11.92], [1.92, 5.54, 13.5], [1.92, 3.32, 14.28], [3.84, 4.43, 15.06], [1.92, 3.32, 16.63], [3.84, 4.43, 17.41], [1.92, 5.54, 18.2], [3.84, 4.43, 19.76], [1.91, 5.56, 20.52], [1.91, 3.34, 21.28], [1.93, 5.58, 22.83], [1.9, 3.37, 23.56], [3.75, 4.44, 24.51], [0.0, 6.65, 7.21], [1.92, 7.75, 8.02], [0.0, 8.86, 8.81], [1.92, 7.75, 10.35], [7.67, 8.86, 11.14], [0.0, 6.64, 11.92], [0.0, 8.86, 13.5], [0.0, 6.65, 14.28], [1.92, 7.75, 15.06], [0.0, 6.65, 16.63], [1.92, 7.75, 17.41], [0.0, 8.86, 18.2], [1.91, 7.76, 19.77], [7.66, 8.86, 20.55], [7.65, 6.65, 21.34], [7.69, 8.85, 22.9], [7.64, 6.64, 23.68], [1.96, 7.71, 24.5], [5.76, 3.33, 7.21], [0.0, 4.43, 8.02], [5.76, 5.54, 8.81], [0.0, 4.43, 10.35], [5.75, 5.54, 11.14], [5.76, 3.32, 11.92], [5.76, 5.54, 13.5], [5.76, 3.32, 14.28], [0.0, 4.43, 15.06], [5.76, 3.32, 16.63], [0.0, 4.43, 17.41], [5.76, 5.54, 18.2], [7.67, 4.43, 19.76], [5.76, 5.52, 20.54], [5.77, 3.31, 21.35], [5.73, 5.5, 22.87], [5.76, 3.32, 23.74], [0.03, 4.44, 24.38], [3.84, 6.65, 7.21], [5.76, 7.75, 8.02], [3.84, 8.86, 8.81], [5.76, 7.75, 10.35], [3.83, 8.86, 11.14], [3.84, 6.64, 11.92], [3.84, 8.86, 13.5], [3.84, 6.65, 14.28], [5.76, 7.75, 15.06], [3.84, 6.65, 16.63], [5.76, 7.75, 17.41], [3.84, 8.86, 18.2], [5.76, 7.76, 19.76], [3.85, 8.88, 20.54], [3.85, 6.66, 21.3], [3.82, 8.89, 22.88], [3.87, 6.64, 23.59], [5.73, 7.74, 24.37], [1.92, 9.97, 7.21], [3.84, 11.08, 8.02], [1.92, 12.19, 8.81], [3.84, 11.08, 10.35], [1.92, 12.18, 11.14], [1.92, 9.97, 11.92], [1.92, 12.19, 13.5], [1.92, 9.97, 14.28], [3.84, 11.08, 15.06], [1.92, 9.97, 16.63], [3.84, 11.08, 17.41], [1.92, 12.19, 18.2], [3.84, 11.08, 19.77], [1.91, 12.2, 20.55], [1.91, 9.98, 21.31], [1.94, 12.22, 22.89], [1.9, 9.96, 23.6], [3.75, 11.08, 24.54], [5.76, 9.97, 7.21], [0.0, 11.08, 8.02], [5.76, 12.19, 8.81], [0.0, 11.08, 10.35], [5.75, 12.18, 11.14], [5.76, 9.97, 11.92], [5.76, 12.19, 13.5], [5.76, 9.97, 14.28], [0.0, 11.08, 15.06], [5.76, 9.97, 16.63], [0.0, 11.08, 17.41], [5.76, 12.19, 18.2], [7.67, 11.08, 19.77], [5.77, 12.17, 20.57], [5.77, 9.96, 21.38], [5.75, 12.14, 22.94], [5.78, 9.96, 23.78], [0.09, 11.08, 24.48], [6.29, 0.16, 48.72], [7.59, 2.37, 46.79], [4.92, 2.37, 47.01], [3.49, 0.15, 47.05], [1.04, 0.16, 46.63], [6.15, 0.16, 44.61], [2.4, 2.37, 44.63], [4.92, 2.38, 42.38], [7.48, 2.38, 42.38], [1.08, 0.16, 42.38], [3.64, 0.16, 42.38], [6.2, 0.16, 40.14], [2.36, 2.38, 40.14], [7.48, 2.38, 37.9], [4.92, 2.38, 37.9], [3.64, 0.16, 37.9], [1.08, 0.16, 37.9], [6.2, 0.16, 35.66], [2.36, 2.38, 35.66], [4.92, 2.38, 33.42], [7.48, 2.38, 33.42], [1.08, 0.16, 33.42], [3.64, 0.16, 33.42], [6.25, 0.16, 31.16], [2.32, 2.37, 31.2], [7.34, 2.38, 28.74], [4.89, 2.37, 29.13], [3.76, 0.16, 29.0], [1.06, 0.16, 28.76], [2.47, 2.37, 27.11], [6.29, 4.59, 48.72], [7.59, 6.81, 46.79], [4.92, 6.8, 47.01], [3.49, 4.58, 47.05], [1.04, 4.59, 46.63], [6.15, 4.59, 44.61], [2.4, 6.8, 44.63], [4.92, 6.81, 42.38], [7.48, 6.81, 42.38], [1.08, 4.59, 42.38], [3.64, 4.59, 42.38], [6.2, 4.59, 40.14], [2.36, 6.81, 40.14], [7.48, 6.81, 37.9], [4.92, 6.81, 37.9], [3.64, 4.59, 37.9], [1.08, 4.59, 37.9], [6.2, 4.59, 35.66], [2.36, 6.81, 35.66], [4.92, 6.81, 33.42], [7.48, 6.81, 33.42], [1.08, 4.59, 33.42], [3.64, 4.59, 33.42], [6.25, 4.59, 31.16], [2.32, 6.81, 31.21], [7.33, 6.8, 28.75], [4.88, 6.81, 29.15], [3.77, 4.59, 29.04], [1.08, 4.59, 28.82], [2.44, 6.8, 27.12], [6.29, 9.02, 48.72], [7.59, 11.24, 46.79], [4.92, 11.23, 47.01], [3.49, 9.01, 47.05], [1.04, 9.02, 46.63], [6.15, 9.02, 44.61], [2.4, 11.24, 44.63], [4.92, 11.24, 42.38], [7.48, 11.24, 42.38], [1.08, 9.02, 42.38], [3.64, 9.02, 42.38], [6.2, 9.02, 40.14], [2.36, 11.24, 40.14], [7.48, 11.24, 37.9], [4.92, 11.24, 37.9], [3.64, 9.02, 37.9], [1.08, 9.02, 37.9], [6.2, 9.02, 35.66], [2.36, 11.24, 35.66], [4.92, 11.24, 33.42], [7.48, 11.24, 33.42], [1.08, 9.02, 33.42], [3.64, 9.02, 33.42], [6.25, 9.02, 31.16], [2.32, 11.24, 31.2], [7.33, 11.24, 28.74], [4.88, 11.24, 29.13], [3.76, 9.02, 29.0], [1.07, 9.02, 28.78], [2.47, 11.25, 27.09]], "largest_force_eV_per_A": 0.069}, "notes_on_the_results": {"warnings": ["Alone, the slab of BaAgP has states deep in its gap, as a face that isn't fully reconstructed does. Its bare levels, the dipole and the work may therefore be far from a real surface's, and so may the line-up where the crystals hardly bond."]}, "run_times": ["structure search with the learned potential PET-MAD and D3 (234 atoms): 331 s on 16 vCPUs (AMD EPYC).", "r²SCAN+rVV10 potentials and edges of a bulk crystal in our DFT code, 2 runs (3 to 6 atoms): 8 to 9 s each on 16 vCPUs (AMD EPYC, Intel Xeon).", "HSE06 band edges of a bulk crystal in our DFT code, 2 runs (3 to 6 atoms): 5 to 8 s each on 16 vCPUs (AMD EPYC, Intel Xeon).", "r²SCAN+rVV10 relaxation of a slab in our DFT code, 2 runs (234 atoms): 2,023 to 5,235 s each on 16 vCPUs (AMD EPYC).", "r²SCAN+rVV10 single point of a slab in our DFT code (234 atoms): 1,231 s on 60 vCPUs (AMD EPYC).", "r²SCAN+rVV10 relaxation of a slab in our DFT code (144 atoms): 168 s on 16 vCPUs (AMD EPYC).", "r²SCAN+rVV10 single point of a slab in our DFT code (144 atoms): 105 s on 16 vCPUs (AMD EPYC).", "r²SCAN+rVV10 relaxation of a slab in our DFT code (90 atoms): 450 s on 16 vCPUs (AMD EPYC).", "r²SCAN+rVV10 single point of a slab in our DFT code (90 atoms): 552 s on 16 vCPUs (AMD EPYC)."]}